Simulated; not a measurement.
{"material": "F-43m BeS(110) on Fd-3m Si(111)", "family": "junctions of semiconductors and insulators", "design": {"substrate": "Si", "film": "BeS", "fit": 1}, "method": "One abrupt interface between two stoichiometric slabs in vacuum, at 0 K, with the film strained to the substrate. Indices are on the axes of each space group's standard setting. Each crystal was relaxed beforehand in r²SCAN+rVV10 in VASP. The learned potential PET-MAD ranked its faces and endings, and with D3 chose the arrangement, and but for magnetic metals and some other magnets set the film's thinning and inner displacements and each slab's far face, which DFT holds as they are. r²SCAN+rVV10 in our DFT code (PAW, 480 eV, dipole correction) relaxed up to 6 Å on each side of the interface, and the same atoms of each slab alone, for up to three pairs of endings. The values are those of the pair with the highest work of separation less the cost of its two cuts, which is the potential's less what the bare slabs gain in DFT. A bare slab of diamond, Si, Ge or SiC is then run again, as a single point, from parallel and opposed spins on its atoms that lack a fourth neighbour. If that lowers it by over 0.02 J/m², the joined cell is run from the same start. A cell that spin lowers by over 0.005 J/m², and leaves with a force of over 0.3 eV/Å, is relaxed again with it, and each cell's lowest state counts. That is done for the first pair of endings, and for any other that trails it by less than the first's bare slabs gain plus 0.15 J/m², and their ranking then counts each joined cell's gain too. Band edges are those of the unstrained bulk crystals in HSE06, plus any spin–orbit shift, lined up by the atoms' potentials in each slab's middle, and followed to the interface along any field there.", "check_against_measurements": {"summary": "The valence offsets were compared with published measurements on 103 pairs, whatever face was measured, and the conduction offsets on 40, many of them derived from measured gaps. They were 0.91 and 0.93 eV off (root mean square). Half of the valence offsets were within 0.38 eV, but 19 missed by over 1 eV, and the worst by 3.9 eV. Sorted afterwards, those with a face that is said to be made neutral by a partly filled plane, or with a warning of a field, did no better than predicting no change, and those with a gap of over 6 eV were about 1.2 eV off. The work and the dipole are unchecked. About a fifth of the library was added after this comparison: most of its magnets, ordered alloys and semimetals, every crystal of over 24 atoms, and those with Pr, Nd or a noble gas.", "properties": {"valence offset": {"bar": "missed, with a mean error in a change of 0.92 eV, against a bar of 0.35 and 1.76 for predicting no change", "least_change_taken_as_resolved": "0.95 eV"}, "conduction offset": {"bar": "missed, with a mean error in a change of 0.70 eV, against a bar of 0.35 and 1.42 for predicting no change", "least_change_taken_as_resolved": "0.95 eV"}}}, "known_limit": "Our DFT code often warns that a k-mesh, which is shifted off Γ, lacks the crystal's symmetry. For 107 bulk crystals with that warning, the HSE06 gaps were within 0.1 eV of VASP's. Its effect on the slabs is untested.", "warnings": ["Nothing tests how far the two crystals would react in time, or whether this interface could be grown. Other faces, endings or oxygen contents can give very different values."], "caution": "Some of these results are doubtful; see the notes after them.", "substrate": {"formula": "Si", "space_group": "Fd-3m", "lattice_lengths_A": [5.431, 5.431, 5.431], "face": "(111)", "cells_in_the_ending": 1, "outer_planes_before_relaxing": "Si, Si at 0.8 Å", "hse06_gap_eV": 1.12, "r2scan_rvv10_gap_without_spin_orbit_coupling_eV": 0.72, "spin_orbit_coupling_included": false, "bare_ionisation_energy_eV": 5.17, "bare_electron_affinity_eV": 4.05}, "film": {"formula": "BeS", "space_group": "F-43m", "lattice_lengths_A": [4.865, 4.865, 4.865], "face": "(110)", "cells_in_the_ending": 1, "outer_planes_before_relaxing": "BeS, BeS at 1.7 Å", "on_the_relaxed_bare_face": "each element's outermost atom lies at a depth of 0.0 Å for S and 0.5 Å for Be", "note": "The lattice lengths are the unstrained crystal's, and the bare levels the strained film's.", "hse06_gap_eV": 4.08, "r2scan_rvv10_gap_without_spin_orbit_coupling_eV": 3.53, "spin_orbit_coupling_included": false, "bare_ionisation_energy_eV": 7.06, "bare_electron_affinity_eV": 2.98}, "fit": "4 cells of BeS(110) on 5 of Si(111), with [1-10] along [1-21], in 63.9 Å² and 173 atoms; the film is strained by −1.3% and −3.3% in the plane and +1.1% along its normal", "values": {"valence_offset_eV": -2.14, "conduction_offset_eV": 0.82, "work_of_separation_J_per_m2": 0.89, "shortest_distance_across_A": 2.22, "interface_dipole_eV": -0.25, "alignment": "straddling (type I), with the lower conduction edge in Si and the higher valence edge in Si"}, "standard_errors": {}, "definitions": {"valence_offset_eV": "The film's valence edge less the substrate's.", "conduction_offset_eV": "The film's conduction edge less the substrate's.", "work_of_separation_J_per_m2": "The energy to part the interface into two relaxed slabs, with the film still strained.", "shortest_distance_across_A": "The shortest distance between an atom of the substrate and one of the film.", "interface_dipole_eV": "How far joining raises the film's levels against the substrate's, from where a common vacuum level puts them."}, "search": ["the learned potential PET-MAD, with D3's dispersion, relaxed 32 placings, and has a work of separation of 1.04 J/m² for this one", "Si ends, before relaxing and in one cell of its face, in Si, Si at 0.8 Å", "BeS ends, before relaxing and in one cell of its face, in BeS, BeS at 1.7 Å", "the far face of Si, away from the interface, is capped with hydrogen, which the count of atoms includes"], "other_endings": [], "bonding": "shortest distance across 2.22 Å (Be–Si, the film's atom first); contacts within 1.17 times their covalent radii and 0.7 Å of both atoms' shortest: Be–Si 3.1 per nm² at 2.22–2.29 Å, S–Si 3.1 per nm² at 2.35 Å", "structure": {"cell_A": [[0.0, 6.652, 0.0], [-9.601, -3.326, 0.0], [0.0, 0.0, 57.6]], "symbols": "Si Si Si Si Si Si Si Si Si Si Si Si Si Si Si Si H Si Si Si Si Si Si Si Si Si Si Si Si Si Si Si Si H Si Si Si Si Si Si Si Si Si Si Si Si Si Si Si Si H Si Si Si Si Si Si Si Si Si Si Si Si Si Si Si Si H Si Si Si Si Si Si Si Si Si Si Si Si Si Si Si Si H Be S Be S Be S Be S Be S Be S Be S Be S Be S Be S Be S Be S Be S Be S Be S Be S Be S Be S Be S Be S Be S Be S Be S Be S Be S Be S Be S Be S Be S Be S Be S Be S Be S Be S Be S Be S Be S Be S Be S Be S Be S Be S Be S Be S", "substrate_atoms": 85, "positions_from_the_learned_potential_A": [[-7.67, 0.0, 8.39], [-5.75, 1.11, 9.15], [-5.75, 1.11, 11.49], [-7.67, 2.22, 12.27], [-7.68, 2.22, 14.62], [-7.68, 0.0, 15.4], [-7.68, 0.0, 17.76], [-5.76, 1.11, 18.54], [-5.76, 1.11, 20.89], [-7.68, 2.22, 21.68], [-7.68, 2.22, 24.03], [-7.68, 0.0, 24.81], [-7.7, -0.02, 27.16], [-5.76, 1.09, 27.84], [-5.79, 1.1, 30.14], [-7.62, 2.05, 31.17], [-7.67, 0.01, 6.9], [-3.83, 0.0, 8.39], [-1.91, 1.11, 9.15], [-1.91, 1.11, 11.49], [-3.83, 2.22, 12.27], [-3.84, 2.22, 14.62], [-3.84, 0.0, 15.4], [-3.84, 0.0, 17.76], [-1.92, 1.11, 18.54], [-1.92, 1.11, 20.89], [-3.84, 2.22, 21.68], [-3.84, 2.22, 24.03], [-3.84, 0.0, 24.81], [-3.81, 0.02, 27.14], [-1.93, 1.1, 28.07], [-1.95, 1.0, 30.52], [-3.93, 2.28, 30.88], [-3.83, 0.01, 6.9], [-5.75, 3.33, 8.39], [-3.83, 4.44, 9.15], [-3.83, 4.44, 11.49], [-5.75, -1.11, 12.27], [-5.76, -1.11, 14.62], [-5.76, 3.33, 15.4], [-5.76, 3.33, 17.76], [-3.84, 4.43, 18.54], [-3.84, 4.43, 20.89], [-5.76, -1.11, 21.68], [-5.76, -1.11, 24.03], [-5.76, 3.33, 24.81], [-5.8, 3.33, 27.14], [-3.86, 4.43, 27.81], [-3.77, 4.47, 30.1], [-5.62, -1.06, 30.98], [-5.75, 3.33, 6.9], [-9.59, -3.32, 8.39], [-7.67, -2.21, 9.15], [-7.67, -2.21, 11.49], [-9.59, -1.11, 12.27], [-0.0, 2.22, 14.62], [-9.6, 3.33, 15.4], [-9.6, 3.33, 17.76], [-7.68, -2.22, 18.54], [-7.68, -2.22, 20.89], [0.0, 2.22, 21.68], [0.0, 2.22, 24.03], [-9.6, -3.33, 24.81], [-0.0, 0.02, 27.21], [-7.67, -2.21, 28.06], [-7.64, -2.3, 30.49], [-9.6, -1.06, 31.03], [-9.59, -3.32, 6.9], [-1.91, 3.33, 8.39], [-9.59, 1.11, 9.15], [-9.59, 1.11, 11.49], [-1.91, 5.55, 12.27], [-1.92, 5.54, 14.62], [-1.92, 3.33, 15.4], [-1.92, 3.33, 17.76], [-0.0, 4.43, 18.54], [-0.0, 4.43, 20.89], [-1.92, 5.54, 21.68], [-1.92, 5.54, 24.03], [-1.92, 3.33, 24.81], [-1.92, 3.29, 27.16], [-0.02, 4.44, 27.91], [-0.01, 4.47, 30.23], [-1.96, 5.36, 31.27], [-1.91, 3.33, 6.9], [-8.49, 1.2, 50.19], [-4.65, -0.46, 50.7], [-5.74, -0.46, 48.92], [-6.97, 1.2, 48.85], [-8.15, 1.2, 47.11], [-4.58, -0.46, 47.14], [-5.75, -0.46, 45.4], [-6.97, 1.2, 45.4], [-8.15, 1.2, 43.66], [-4.57, -0.46, 43.66], [-5.75, -0.46, 41.92], [-6.97, 1.2, 41.92], [-8.15, 1.2, 40.18], [-4.57, -0.46, 40.18], [-5.75, -0.46, 38.44], [-6.97, 1.2, 38.44], [-8.13, 1.2, 36.72], [-4.57, -0.45, 36.68], [-5.76, -0.45, 34.97], [-6.96, 1.21, 34.93], [-8.16, 1.43, 33.22], [-4.67, -0.54, 33.15], [-3.69, 1.2, 50.19], [-9.45, 2.86, 50.7], [-0.94, 6.19, 48.92], [-2.17, 1.2, 48.85], [-3.35, 1.2, 47.11], [-9.38, 2.87, 47.14], [-0.95, 6.19, 45.4], [-2.17, 1.2, 45.4], [-3.35, 1.2, 43.66], [-9.37, 2.87, 43.66], [-0.95, 6.19, 41.92], [-2.17, 1.2, 41.92], [-3.35, 1.2, 40.18], [-9.37, 2.87, 40.18], [-0.95, 6.19, 38.44], [-2.17, 1.2, 38.44], [-3.36, 1.21, 36.76], [-9.35, 2.86, 36.75], [-0.96, 6.19, 35.09], [-2.2, 1.19, 34.99], [-3.54, 1.13, 33.48], [-9.51, 2.94, 33.37], [-8.49, -2.12, 50.19], [-4.65, 2.86, 50.7], [-5.74, 2.86, 48.92], [-6.97, -2.12, 48.85], [-8.15, -2.12, 47.11], [-4.58, 2.87, 47.14], [-5.75, 2.87, 45.4], [-6.97, -2.12, 45.4], [-8.15, -2.12, 43.66], [-4.57, 2.87, 43.66], [-5.75, 2.87, 41.92], [-6.97, -2.12, 41.92], [-8.15, -2.12, 40.18], [-4.57, 2.87, 40.18], [-5.75, 2.87, 38.44], [-6.97, -2.12, 38.44], [-8.14, -2.13, 36.77], [-4.57, 2.87, 36.68], [-5.73, 2.83, 34.98], [-6.9, -2.14, 35.01], [-8.42, -2.14, 33.71], [-4.35, 2.9, 33.05], [-3.69, 4.53, 50.19], [-9.45, -0.46, 50.7], [-0.94, 2.86, 48.92], [-2.17, 4.53, 48.85], [-3.35, 4.53, 47.11], [-9.38, -0.46, 47.14], [-0.95, 2.87, 45.4], [-2.17, 4.53, 45.4], [-3.35, 4.53, 43.66], [-9.37, -0.46, 43.66], [-0.95, 2.87, 41.92], [-2.17, 4.53, 41.92], [-3.35, 4.53, 40.18], [-9.37, -0.46, 40.18], [-0.95, 2.87, 38.44], [-2.17, 4.53, 38.44], [-3.35, 4.53, 36.73], [-9.36, -0.46, 36.66], [-1.0, 2.88, 34.97], [-2.17, 4.54, 35.0], [-3.1, 4.67, 33.15], [-9.32, -0.42, 33.2]], "relaxed_positions_A": [[-7.67, 0.0, 8.39], [-5.75, 1.11, 9.15], [-5.75, 1.11, 11.49], [-7.67, 2.22, 12.27], [-7.68, 2.22, 14.62], [-7.68, 0.0, 15.4], [-7.68, 0.0, 17.76], [-5.76, 1.11, 18.54], [-5.76, 1.11, 20.89], [-7.68, 2.22, 21.68], [-7.68, 2.22, 24.03], [-7.68, 0.0, 24.81], [-7.72, -0.02, 27.17], [-5.77, 1.09, 27.88], [-5.83, 1.03, 30.2], [-7.66, 2.05, 31.15], [-7.67, 0.01, 6.9], [-3.83, 0.0, 8.39], [-1.91, 1.11, 9.15], [-1.91, 1.11, 11.49], [-3.83, 2.22, 12.27], [-3.84, 2.22, 14.62], [-3.84, 0.0, 15.4], [-3.84, 0.0, 17.76], [-1.92, 1.11, 18.54], [-1.92, 1.11, 20.89], [-3.84, 2.22, 21.68], [-3.84, 2.22, 24.03], [-3.84, 0.0, 24.81], [-3.84, 0.0, 27.16], [-1.95, 1.1, 28.09], [-1.99, 0.99, 30.55], [-3.98, 2.26, 30.94], [-3.83, 0.01, 6.9], [-5.75, 3.33, 8.39], [-3.83, 4.44, 9.15], [-3.83, 4.44, 11.49], [-5.75, -1.11, 12.27], [-5.76, -1.11, 14.62], [-5.76, 3.33, 15.4], [-5.76, 3.33, 17.76], [-3.84, 4.43, 18.54], [-3.84, 4.43, 20.89], [-5.76, -1.11, 21.68], [-5.76, -1.11, 24.03], [-5.76, 3.33, 24.81], [-5.82, 3.32, 27.15], [-3.88, 4.42, 27.85], [-3.84, 4.46, 30.15], [-5.78, -1.16, 30.95], [-5.75, 3.33, 6.9], [-9.59, -3.32, 8.39], [-7.67, -2.21, 9.15], [-7.67, -2.21, 11.49], [-9.59, -1.11, 12.27], [0.0, 2.22, 14.62], [-9.6, 3.33, 15.4], [-9.6, 3.33, 17.76], [-7.68, -2.22, 18.54], [-7.68, -2.22, 20.89], [0.0, 2.22, 21.68], [0.0, 2.22, 24.03], [-9.6, -3.33, 24.81], [-0.05, 0.0, 27.18], [-7.73, -2.23, 28.01], [-7.72, -2.34, 30.4], [-9.63, -1.07, 31.05], [-9.59, -3.32, 6.9], [-1.91, 3.33, 8.39], [-9.59, 1.11, 9.15], [-9.59, 1.11, 11.49], [-1.91, 5.55, 12.27], [-1.92, 5.54, 14.62], [-1.92, 3.33, 15.4], [-1.92, 3.33, 17.76], [0.0, 4.43, 18.54], [0.0, 4.43, 20.89], [-1.92, 5.54, 21.68], [-1.92, 5.54, 24.03], [-1.92, 3.33, 24.81], [-1.94, 3.28, 27.17], [-0.05, 4.43, 27.92], [-0.05, 4.46, 30.25], [-1.99, 5.36, 31.29], [-1.91, 3.33, 6.9], [-8.31, 1.3, 50.3], [-4.47, -0.37, 50.81], [-5.57, -0.36, 49.02], [-6.79, 1.3, 48.95], [-7.98, 1.3, 47.21], [-4.4, -0.36, 47.25], [-5.57, -0.36, 45.5], [-6.8, 1.3, 45.5], [-7.97, 1.3, 43.76], [-4.4, -0.36, 43.76], [-5.57, -0.36, 42.03], [-6.8, 1.3, 42.03], [-7.97, 1.3, 40.29], [-4.4, -0.36, 40.29], [-5.57, -0.36, 38.55], [-6.8, 1.3, 38.55], [-7.95, 1.31, 36.78], [-4.41, -0.36, 36.82], [-5.57, -0.34, 35.06], [-6.82, 1.31, 34.99], [-8.06, 1.49, 33.26], [-4.43, -0.36, 33.35], [-3.51, 1.3, 50.3], [-9.28, 2.96, 50.81], [-0.77, 6.29, 49.02], [-1.99, 1.3, 48.95], [-3.18, 1.3, 47.21], [-9.2, 2.96, 47.25], [-0.77, 6.29, 45.5], [-2.0, 1.3, 45.5], [-3.17, 1.3, 43.76], [-9.2, 2.96, 43.76], [-0.77, 6.29, 42.03], [-2.0, 1.3, 42.03], [-3.17, 1.3, 40.29], [-9.2, 2.96, 40.29], [-0.77, 6.29, 38.55], [-2.0, 1.3, 38.55], [-3.2, 1.31, 36.86], [-9.18, 2.96, 36.86], [-0.78, 6.28, 35.17], [-1.98, 1.31, 35.17], [-3.37, 1.26, 33.73], [-9.36, 3.05, 33.44], [-8.31, -2.03, 50.3], [-4.47, 2.96, 50.81], [-5.57, 2.96, 49.02], [-6.79, -2.03, 48.95], [-7.98, -2.03, 47.21], [-4.4, 2.96, 47.25], [-5.57, 2.96, 45.5], [-6.8, -2.02, 45.5], [-7.97, -2.03, 43.76], [-4.4, 2.96, 43.76], [-5.57, 2.96, 42.03], [-6.8, -2.02, 42.03], [-7.97, -2.03, 40.29], [-4.4, 2.96, 40.29], [-5.57, 2.96, 38.55], [-6.8, -2.02, 38.55], [-7.96, -2.03, 36.83], [-4.42, 2.96, 36.78], [-5.58, 2.93, 35.0], [-6.75, -2.03, 35.08], [-8.21, -2.04, 33.72], [-4.21, 2.98, 33.16], [-3.51, 4.62, 50.3], [-9.28, -0.37, 50.81], [-0.77, 2.96, 49.02], [-1.99, 4.63, 48.95], [-3.18, 4.63, 47.21], [-9.2, -0.36, 47.25], [-0.77, 2.96, 45.5], [-2.0, 4.63, 45.5], [-3.17, 4.63, 43.76], [-9.2, -0.36, 43.76], [-0.77, 2.96, 42.03], [-2.0, 4.63, 42.03], [-3.17, 4.63, 40.29], [-9.2, -0.36, 40.29], [-0.77, 2.96, 38.55], [-2.0, 4.63, 38.55], [-3.18, 4.62, 36.81], [-9.18, -0.36, 36.78], [-0.8, 2.98, 35.05], [-2.0, 4.63, 35.1], [-3.0, 4.79, 33.27], [-9.2, -0.35, 33.24]], "largest_force_eV_per_A": 0.149}, "spins_of_the_dangling_bonds": ["from a start with opposed spins, and in our DFT code's spheres, the 5 atoms with dangling bonds on Si's joining face keep 0.23 to 0.24 µB, of both signs, when it's bare, and 0.00 to 0.21 µB in the joined cell", "spin on the dangling bonds of its joining face lowers Si's bare slab by 0.21 J/m², once it's relaxed again", "starting the dangling bonds with spin lowers the joined cell by 0.05 J/m²"], "notes_on_the_results": {"warnings": ["Alone, the slab of Si isn't fully reconstructed, and only its spins keep states out of the depths of its gap. Its bare levels, the dipole and the work may therefore be far from a real surface's, and so may the line-up where the crystals hardly bond.", "The dangling bonds' spins were started only in the collinear ways that the method names, on structures that were found without them. r²SCAN often favours magnetism too much, and the real face may have none."]}, "run_times": ["structure search with the learned potential PET-MAD and D3 (173 atoms): 259 s on 16 vCPUs (Intel Xeon).", "r²SCAN+rVV10 potentials and edges of a bulk crystal in our DFT code, 2 runs (2 atoms): 4 to 5 s each on 16 vCPUs (AMD EPYC, Intel Xeon).", "HSE06 band edges of a bulk crystal in our DFT code, 2 runs (2 atoms): 6 s each on 16 vCPUs (AMD EPYC, Intel Xeon).", "r²SCAN+rVV10 relaxation of a slab in our DFT code, 3 runs (85 to 173 atoms): 67 to 514 s each on 16 vCPUs (AMD EPYC).", "r²SCAN+rVV10 single point of a slab in our DFT code, 3 runs (85 to 173 atoms): 27 to 76 s each on 16 vCPUs (AMD EPYC).", "r²SCAN+rVV10 single point of a slab, from further starts of its spins, in our DFT code, 4 runs (85 to 173 atoms): 39 to 170 s each on 16 vCPUs (AMD EPYC).", "r²SCAN+rVV10 relaxation of a slab, from further starts of its spins, in our DFT code (85 atoms): 186 s on 16 vCPUs (AMD EPYC).", "HSE06 band edges of Si, at listed points and over the zone, in our DFT code (2 atoms): 7 s on 16 vCPUs (AMD EPYC).", "HSE06 band edges of BeS, at listed points and over the zone, in our DFT code (2 atoms): 8 s on 16 vCPUs (AMD EPYC)."]}